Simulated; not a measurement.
{"title": "Br dissolved in WSi₂, between its sites and at its vacancies", "series": ["Br in silicides, at vacancies", "Br in silicides, between the sites", "Light impurities in WSi₂, at Si vacancies", "Light impurities in WSi₂, at W vacancies", "Light impurities in WSi₂, between the sites"], "method": "Plane-wave PAW DFT in VASP 6.6.1, in a neutral periodic cell of the ideal crystal, of fixed size, with no spin–orbit coupling. The supercells have no spin, though PBEsol tested the guest's main structures for a moment. The learned potentials PET-OMat-S 1.0 and PET-MAD-S 1.6 proposed structures and shaped the optimiser's steps, and give none of the values. r²SCAN relaxed them with quicker settings: a coarse 2×2×2 k-mesh, a smearing of 0.2 eV, a cutoff of 400 eV, and softer PAW datasets, some with fewer semicore shells. Those also gave the guest's force constants, by central differences with the host held still. Its final energies are single points at 500 eV, with the recommended or harder datasets, on a 4×4×4 mesh in the coarse mesh's density (Harris's energy), extrapolated from a smearing of 0.1 eV to none. For those each structure was given any symmetry that it had within 0.1 Å, and stretched to those datasets' lattice, which was relaxed at 800 eV. r²SCAN+rVV10, PBEsol and RPBE gave single points at those structures on the coarse mesh, stretched to each one's own lattice (for r²SCAN+rVV10 only to first order, by the pressure), and take r²SCAN's correction for the mesh and its force constants. Each relaxed its own gases and elements.", "search": "Each potential relaxed the guest from starts all over the crystal and within 2.8 Å of each vacancy, and shook the lowest forms. Forms with a neighbour of another element in the vacancy, and the guest at that neighbour's site, were also sought. r²SCAN screened the unlike low ones by single points, and relaxed the likeliest. A lower form can be missed, and the guest meets no other defect or guest. Twenty random cases were searched again, harder and from another seed but with the same potentials. They gave no lower interstitial, and one trap that was 0.04 eV lower. ", "definitions": "A solution energy is that of putting one guest atom in the crystal, in the lowest form found, and is positive where that costs energy. It's static unless it has the zero-point energies, of the guest and the gas alone. At a vacancy the guest may take the empty site or lie beside it, and the removed atom joins its own pure element (diamond-cubic Si; body-centred cubic W), so those energies are lower in a crystal that is poor in that element, and the sites are not for one equilibrium. A binding energy is that gained when an interstitial guest meets a vacancy that is already there. A solubility is the guests per host atom in equilibrium with 1 bar of each named gas, for an ideal gas and guests that don't meet. Above about −2 it only says how far the guest's activity must fall for the solution to be dilute, and any compound that the guest forms with the host would cap it. Values at a temperature count the guest's own harmonic vibrations and its equivalent places, but not the host's vibrations, expansion, melting or changes of phase, which can be worth a decade or two. A relaxation volume is the defect's swelling of the crystal at a fixed shape: the rise in the cell's pressure times its volume, over the bulk modulus for an even scaling of the perfect crystal. A free crystal's can differ much where the crystal is anisotropic or its atoms shift under pressure, and a small one even in sign. The strain energy is roughly what the even swelling would release, and hasn't been taken off.", "known_errors": "We found no sound measurement for this sort of guest and host, so these values are unchecked. In tests, a still finer mesh moved solution and binding energies by up to 0.07 eV (6%) in eight cases, harder datasets at 600 eV by up to 0.04 eV (1%) in six, and a self-consistent density moved five solution energies by up to 0.03 eV (1%). Seventeen metals' vacancies were within 3% of a second program's. The fine mesh's own correction can be 0.6 eV (20 to 60%), so the other methods, which borrow it, aren't wholly independent. The cell's size wasn't tested. Relaxation volumes come from the coarse mesh, and were up to 12% off for five interstitials, and probably about 20% for copper's vacancy, though one doubtful test gave 50%.", "doubts": ["Some of these results are doubtful; see the notes after them."], "host": {"name": "WSi₂", "structure": "tetragonal MoSi₂ type", "space_group": "I4/mmm (139)", "r²SCAN lattice constants, Å": [3.213, 3.213, 7.805], "r²SCAN bulk modulus, under a uniform stretch with no relaxation, GPa": 238, "supercell": "192 sites, about 15 Å or more from their images", "formation energy, eV per atom": {"r²SCAN": -0.3, "r²SCAN+rVV10": -0.33, "PBEsol": -0.45, "RPBE": -0.31}, "r²SCAN mean Bader charges, e": {"W": 0.08, "Si": -0.04}}, "forms": {"as an interstitial": {"solution energy, eV": {"from Br₂ gas": {"static": {"r²SCAN": 10.74, "r²SCAN+rVV10": 10.61, "PBEsol": 10.11, "RPBE": 10.41}, "with zero-point energies": {"r²SCAN": 10.76, "r²SCAN+rVV10": 10.64, "PBEsol": 10.13, "RPBE": 10.44}}, "from HBr, leaving H₂": {"static": {"r²SCAN": 11.28, "r²SCAN+rVV10": 11.15, "PBEsol": 10.64, "RPBE": 10.89}, "with zero-point energies": {"r²SCAN": 11.29, "r²SCAN+rVV10": 11.15, "PBEsol": 10.64, "RPBE": 10.9}}}, "agreement": "r²SCAN, r²SCAN+rVV10, PBEsol and RPBE put the static solution energy from Br₂ gas from 10.11 to 10.74 eV, a spread of 6% of r²SCAN's value.", "log₁₀ of the solubility in this form": {"under Br₂": {"100 °C": {"r²SCAN": -149.9, "r²SCAN+rVV10": -148.1, "PBEsol": -141.3, "RPBE": -145.5}, "400 °C": {"r²SCAN": -85.0, "r²SCAN+rVV10": -84.1, "PBEsol": -80.3, "RPBE": -82.6}, "800 °C": {"r²SCAN": -54.9, "r²SCAN+rVV10": -54.3, "PBEsol": -51.9, "RPBE": -53.4}}, "under HBr and H₂": {"100 °C": {"r²SCAN": -157.5, "r²SCAN+rVV10": -155.7, "PBEsol": -148.8, "RPBE": -152.3}, "400 °C": {"r²SCAN": -89.5, "r²SCAN+rVV10": -88.5, "PBEsol": -84.6, "RPBE": -86.6}, "800 °C": {"r²SCAN": -57.8, "r²SCAN+rVV10": -57.2, "PBEsol": -54.8, "RPBE": -56.0}}}, "r²SCAN's lowest form": {"form": "The guest is on a site of Si, 0.09 Å from its centre. Site with no atom of its own within 0.7 Å: Si (2.7 Å from the guest). An atom of Si (2.9 Å from the guest) lies off the sites, or shares one. An atom of Si (3.5 Å from the guest) lies off the sites, or shares one.", "guest's nearest atoms' distances, Å": {"W": [2.56, 2.79, 2.79, 2.8, 2.8], "Si": [2.7, 2.7, 2.73, 2.73, 2.89, 3.2, 3.22, 3.22, 3.26]}, "guest's Bader charge, e": -0.58, "guest's Bader volume, Å³": 16.5, "quanta of the guest's vibrations, meV": [23, 23, 25], "relaxation volume, Å³": 27.8, "strain energy of the fixed cell, eV": 0.22, "atoms around the guest (x y z from it, Å)": "W 0.00 -0.03 -2.56; Si 1.70 1.66 -1.27; Si -1.70 1.66 -1.27; Si 1.69 -1.72 -1.28; Si -1.69 -1.72 -1.28; W 1.74 1.67 1.40; W -1.74 1.67 1.40; W 1.71 -1.73 1.39; W -1.71 -1.73 1.39; Si 0.00 -0.75 2.79; Si 0.00 3.20 0.07; Si 3.22 -0.03 0.08; Si -3.22 -0.03 0.08; Si 0.00 -3.26 0.08; Si 0.00 1.43 3.18"}}, "at the Si vacancy": {"lone vacancy's formation energy, eV": {"r²SCAN": 1.92, "r²SCAN+rVV10": 2.06, "PBEsol": 2.23, "RPBE": 1.74}, "solution energy, with the making of the vacancy, eV": {"from Br₂ gas": {"static": {"r²SCAN": 5.07, "r²SCAN+rVV10": 4.89, "PBEsol": 4.41, "RPBE": 4.96}, "with zero-point energies": {"r²SCAN": 5.09, "r²SCAN+rVV10": 4.92, "PBEsol": 4.44, "RPBE": 4.98}}, "from HBr, leaving H₂": {"static": {"r²SCAN": 5.61, "r²SCAN+rVV10": 5.43, "PBEsol": 4.94, "RPBE": 5.43}, "with zero-point energies": {"r²SCAN": 5.61, "r²SCAN+rVV10": 5.44, "PBEsol": 4.95, "RPBE": 5.44}}}, "binding energy, eV": {"static": {"r²SCAN": 7.6, "r²SCAN+rVV10": 7.77, "PBEsol": 7.93, "RPBE": 7.2}, "with zero-point energies": {"r²SCAN": 7.6, "r²SCAN+rVV10": 7.77, "PBEsol": 7.93, "RPBE": 7.2}}, "agreement": "r²SCAN, r²SCAN+rVV10, PBEsol and RPBE put the static binding energy from 7.20 to 7.93 eV, a spread of 10% of r²SCAN's value.", "log₁₀ of the vacancies per host atom that would trap half of the guests": {"100 °C": {"r²SCAN": -102.1, "r²SCAN+rVV10": -104.5, "PBEsol": -106.6, "RPBE": -96.8}, "400 °C": {"r²SCAN": -56.4, "r²SCAN+rVV10": -57.7, "PBEsol": -58.9, "RPBE": -53.4}, "800 °C": {"r²SCAN": -35.2, "r²SCAN+rVV10": -36.0, "PBEsol": -36.8, "RPBE": -33.3}}, "in r²SCAN": {"form": "The guest is on a site of Si, 0.09 Å from its centre.", "guest's nearest atoms' distances, Å": {"W": [2.55, 2.7, 2.7, 2.7, 2.7], "Si": [2.71, 2.71, 2.71, 2.71, 2.75, 3.22, 3.22, 3.22, 3.22]}, "guest's Bader charge, e": -0.55, "guest's Bader volume, Å³": 15.7, "quanta of the guest's vibrations, meV": [24, 24, 26], "relaxation volume, Å³": 7.9, "strain energy of the fixed cell, eV": 0.02, "atoms around the guest (x y z from it, Å)": "W 0.00 0.00 -2.55; W 1.63 -1.63 1.40; W 1.63 1.63 1.40; W -1.63 -1.63 1.40; W -1.63 1.63 1.40; Si 1.69 -1.69 -1.27; Si 1.69 1.69 -1.27; Si -1.69 1.69 -1.27; Si -1.69 -1.69 -1.27; Si 0.00 0.00 2.75; Si 0.00 3.22 0.10; Si 0.00 -3.22 0.10; Si 3.22 0.00 0.10; Si -3.22 0.00 0.10"}}, "at the W vacancy": {"lone vacancy's formation energy, eV": {"r²SCAN": 3.23, "r²SCAN+rVV10": 3.31, "PBEsol": 3.13, "RPBE": 2.85}, "solution energy, with the making of the vacancy, eV": {"from Br₂ gas": {"static": {"r²SCAN": 7.7, "r²SCAN+rVV10": 7.54, "PBEsol": 6.9, "RPBE": 7.38}, "with zero-point energies": {"r²SCAN": 7.73, "r²SCAN+rVV10": 7.56, "PBEsol": 6.93, "RPBE": 7.4}}, "from HBr, leaving H₂": {"static": {"r²SCAN": 8.24, "r²SCAN+rVV10": 8.07, "PBEsol": 7.43, "RPBE": 7.85}, "with zero-point energies": {"r²SCAN": 8.25, "r²SCAN+rVV10": 8.08, "PBEsol": 7.44, "RPBE": 7.87}}}, "binding energy, eV": {"static": {"r²SCAN": 6.27, "r²SCAN+rVV10": 6.39, "PBEsol": 6.34, "RPBE": 5.89}, "with zero-point energies": {"r²SCAN": 6.26, "r²SCAN+rVV10": 6.39, "PBEsol": 6.34, "RPBE": 5.88}}, "agreement": "r²SCAN, r²SCAN+rVV10, PBEsol and RPBE put the static binding energy from 5.89 to 6.39 eV, a spread of 8% of r²SCAN's value.", "log₁₀ of the vacancies per host atom that would trap half of the guests": {"100 °C": {"r²SCAN": -84.4, "r²SCAN+rVV10": -86.1, "PBEsol": -85.4, "RPBE": -79.3}, "400 °C": {"r²SCAN": -46.7, "r²SCAN+rVV10": -47.6, "PBEsol": -47.3, "RPBE": -43.9}, "800 °C": {"r²SCAN": -29.2, "r²SCAN+rVV10": -29.8, "PBEsol": -29.6, "RPBE": -27.4}}, "in r²SCAN": {"form": "The guest lies 0.8 Å from the nearest site, which is one of W. Site with no atom of its own within 0.7 Å: W (0.8 Å from the guest).", "guest's nearest atoms' distances, Å": {"Si": [2.2, 2.5, 2.5, 2.5, 2.5]}, "guest's Bader charge, e": -0.96, "guest's Bader volume, Å³": 17.8, "quanta of the guest's vibrations, meV": [21, 21, 34], "relaxation volume, Å³": 12.5, "strain energy of the fixed cell, eV": 0.05, "atoms around the guest (x y z from it, Å)": "Si 0.00 0.00 -2.20; Si 1.73 -1.73 -0.47; Si 1.73 1.73 -0.47; Si -1.73 1.73 -0.47; Si -1.73 -1.73 -0.47; Si 1.59 1.59 2.07; Si 1.59 -1.59 2.07; Si -1.59 -1.59 2.07; Si -1.59 1.59 2.07; Si 0.00 0.00 3.36; W 0.00 3.26 0.82; W 0.00 -3.26 0.82; W 3.26 0.00 0.82; W -3.26 0.00 0.82"}}}, "notes_on_the_results": {"doubts": ["Vacancies' energies converge slowly with the cell's size in MoSi₂ and WSi₂. ", "In the lowest interstitial at least one of the host's atoms has left its own site, which may take a high barrier. The values assume that such an atom stays near, though it may go off altogether and leave the guest with a vacancy. By the quicker settings, the guest in the undisturbed crystal lies about 1.0 eV higher, and would have a higher solution energy, a stronger binding to vacancies and perhaps a lower barrier, by up to that much."]}, "run_times": ["a perfect crystal, relaxed in r²SCAN in VASP, 4 runs (1 to 3 atoms): 74 to 657 s each on 32 vCPUs (AMD EPYC, Intel Xeon).", "a perfect crystal, relaxed in PBEsol in VASP, 3 runs (1 to 3 atoms): 35 to 256 s each on 32 vCPUs (AMD EPYC).", "a perfect crystal, relaxed in RPBE in VASP, 3 runs (1 to 3 atoms): 33 to 394 s each on 32 vCPUs (AMD EPYC, Intel Xeon).", "a perfect crystal, relaxed in r²SCAN+rVV10 in VASP, 3 runs (1 to 3 atoms): 73 to 430 s each on 32 vCPUs (AMD EPYC).", "a reference gas, relaxed in r²SCAN in VASP, with its vibrations, 3 runs (2 atoms): 171 to 225 s each on 16 vCPUs (AMD EPYC).", "a reference gas, relaxed in PBEsol in VASP, with its vibrations, 3 runs (2 atoms): 78 to 195 s each on 16 vCPUs (AMD EPYC).", "a reference gas, relaxed in RPBE in VASP, with its vibrations, 3 runs (2 atoms): 80 to 177 s each on 16 vCPUs (AMD EPYC).", "a reference gas, relaxed in r²SCAN+rVV10 in VASP, with its vibrations, 3 runs (2 atoms): 389 to 766 s each on 16 vCPUs (AMD EPYC).", "single points in r²SCAN and r²SCAN+rVV10 in VASP, with Bader charges by critic2, and r²SCAN's levels on the fine mesh, 11 runs (191 to 193 atoms): 6,140 to 20,947 s each on 32 vCPUs (AMD EPYC, Intel Xeon).", "a PBEsol single point in VASP, on the coarse mesh, 11 runs (191 to 193 atoms): 1,476 to 3,051 s each on 16 vCPUs (AMD EPYC, Intel Xeon).", "a RPBE single point in VASP, on the coarse mesh, 11 runs (191 to 193 atoms): 1,482 to 3,110 s each on 16 vCPUs (AMD EPYC, Intel Xeon).", "a search for forms and paths with the learned potential PET-OMat-S 1.0, which only proposes structures (193 atoms): 1,307 s on 8 vCPUs (Intel Xeon).", "a search for forms and paths with the learned potential PET-MAD-S 1.6, which only proposes structures (193 atoms): 1,809 s on 8 vCPUs (AMD EPYC).", "the choice of the next runs, with any further paths from the learned potential PET-OMat-S 1.0, 9 runs: 2 to 5 s each on 4 vCPUs (AMD EPYC).", "a r²SCAN single point in VASP, to screen a proposed structure, 44 runs (191 to 193 atoms): 1,163 to 3,653 s each on 16 vCPUs (AMD EPYC, Intel Xeon).", "a r²SCAN relaxation in VASP, with the guest's force constants, 5 runs (192 to 193 atoms): 4,119 to 12,752 s each on 32 vCPUs (AMD EPYC, Intel Xeon).", "a r²SCAN search for a saddle in VASP, with the guest's force constants and a descent to its ends, 7 runs (193 atoms): 3,789 to 16,076 s each on 32 vCPUs (AMD EPYC, Intel Xeon).", "PBEsol single points in VASP, with and without spin, 4 runs (192 to 193 atoms): 2,931 to 4,007 s each on 16 vCPUs (AMD EPYC, Intel Xeon).", "a search for single sites' forms with the learned potential PET-MAD-S 1.6, which only proposes structures, 2 runs (191 atoms): 681 to 781 s each on 4 vCPUs (AMD EPYC).", "a search for single sites' forms with the learned potential PET-OMat-S 1.0, which only proposes structures, 2 runs (191 atoms): 426 to 678 s each on 4 vCPUs (AMD EPYC).", "a r²SCAN relaxation in VASP, 2 runs (191 atoms): 2,045 to 2,592 s each on 32 vCPUs (AMD EPYC).", "a search for the guest's forms at a vacancy with the learned potential PET-OMat-S 1.0, which only proposes structures, 4 runs (192 atoms): 197 to 388 s each on 8 vCPUs (AMD EPYC, Intel Xeon).", "a search for the guest's forms at a vacancy with the learned potential PET-MAD-S 1.6, which only proposes structures, 2 runs (192 atoms): 416 to 489 s each on 8 vCPUs (AMD EPYC)."]}